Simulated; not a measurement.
{"formula": "Na4EuGe2Te6", "space_group": "C2", "property": "magnetic ground state among collinear orders", "method": {"name": "r²SCAN+rVV10", "program": "dft", "known_error": "On compounds whose moments are Eu's in our tests, it told rightly whether a magnet has a net moment or is an antiferromagnet in 40 of 65, gave a net moment to 25 of the 51 antiferromagnets, and gave moments to all 6 that have no magnetic order. Its competing phases and elements may have used any of our builds. Put on one zero, their energies agreed within 0.13 meV per atom in nine of ten, but about one magnetic run in fifty ended in another state."}, "notes": ["The moments are spins alone, and a site's is that within a sphere whose radius is about 0.4 of its atom's shortest bond.", "The values with spin–orbit coupling rest on a further run, with no atom moved and the spins started along c. All the others leave it out.", "r²SCAN can make the volume of a compound of divalent Eu 5% too small.", "r²SCAN puts europium's filled 4f states too high, so the real gap may be much wider than r²SCAN's.", "The ground state's band edges weren't searched for again with spin–orbit coupling, so its gap with that may be too wide. The ground state's two gaps alone don't show whether spin–orbit coupling has inverted the bands.", "With spin–orbit coupling a gap in r²SCAN+rVV10 is usually too narrow, unless the bands are inverted, so it needn't be nearer the real one than the gap without."], "caution": "Some of these results are doubtful; see the notes after them.", "structure": {"cell": {"a": 7.644, "b": 13.23, "c": 8.425, "beta": 107.56}, "sites": [["Na", "2a", 0, -0.0014, 0], ["Na", "2a", 0, 0.3334, 0], ["Na", "2a", 0, 0.6676, 0], ["Na", "2b", 0, 0.5, 0.5], ["Eu", "2b", 0, 0.8332, 0.5], ["Ge", "4c", 0.0503, 0.1664, 0.6527], ["Te", "4c", 0.2411, 0.1662, 0.2521], ["Te", "4c", 0.2433, 0.3284, 0.7477], ["Te", "4c", 0.2445, 0.0049, 0.7489]], "relaxed_in": "r²SCAN+rVV10", "starting_structure": "a guess, made by putting other elements into another crystal's structure, and relaxing or resizing it with learned potentials"}, "values": {"magnetic_order": "antiferromagnetic", "kind_of_order_is_decided_in_this_method": true, "net_moment_μB_per_formula_unit": 0.0, "site_moments_μB": {"Eu": [6.86, -6.86]}, "with_spin_orbit": {"sizes_of_spin_moments_μB": {"Eu": 6.82}}, "without_it_on_the_same_k_points": {"sizes_of_spin_moments_μB": {"Eu": 6.86}}, "list_of_orders": [{"order": "the ground state's order (spins opposed in half of the Eu–Eu pairs at 7.64 Å and none at 8.43 Å)", "energy_meV_per_magnetic_atom": -1.9}, {"order": "spins opposed in half of the Eu–Eu pairs at 7.64 Å and all at 8.43 Å", "energy_meV_per_magnetic_atom": -1.8}, {"order": "spins opposed in all of the Eu–Eu pairs at 7.64 Å and none at 8.43 Å", "energy_meV_per_magnetic_atom": -1.5}, {"order": "spins opposed in all of the Eu–Eu pairs at 7.64 Å and all at 8.43 Å", "energy_meV_per_magnetic_atom": -1.2}, {"order": "parallel spins", "energy_meV_per_magnetic_atom": 0}]}, "ground_state": {"method": "r²SCAN+rVV10", "program": "dft", "energy_above_hull_meV_per_atom": 0}, "notes_on_the_results": {"notes": ["By their coarse meshes of k-points, the list's energies can be several meV off.", "Spins are opposed in 2/3 of the Eu–Eu pairs at 7.64 Å and in none at 8.43 Å. The spins form alternating (110) layers, 6.4 Å apart. With its spins parallel, the net moment is 7.00 μB per formula unit, which counts the spin outside the spheres too. The spins lie 7.6 Å or more apart and hardly couple, so they would be paramagnetic at all but the lowest temperatures.", "This is the lowest state found from six collinear starts. The list's distances and energies, per Eu, are from rougher runs with fewer k-points, on the structure relaxed from parallel spins. With the full k-points, and relaxed only where that promised a gain, this state lies 1.3 meV per Eu below parallel spins. Relaxing this order promised next to no gain, so its structure is the one to which the parallel start relaxed. The list leaves out further states, from −0.2 up."]}}